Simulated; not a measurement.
{"series": "Covers on the 1.11 nm (0001) film of MoP (WC type) with both faces ending in Mo", "what_changes": "the element on its upper face, at 5.5 atoms per nm²", "about": "These values are gathered from the members' own records, and the series may have further members that aren't given here. A pair of members is compared in the methods that have both. The methods disagree on it if two put it in opposite orders, each by more than any stated margin, and it's otherwise too close to tell if one is within that margin. Signs are counted likewise. A percentage is null where the mean size is within the margin. Agreement between methods doesn't show that they're right.", "quantities": [{"quantity": "the change in the ballistic conductance along [11-20], in % of the bare film's", "methods_and_checks": ["Plane-wave DFT in VASP, for perfect, free-standing cuts through the crystal, relaxed in r²SCAN, and scaled to each other method's lattice. The cover has one atom in every 2 repeats of the bare film, or 5.5 per nm². It's perfectly ordered, so it changes the bands but scatters nothing. Its atoms lie 3.2 Å apart, in rows that are 5.6 Å apart and run at 60° to [11-20] and 30° to [1-100]. PBEsol+SOC has spin–orbit coupling. Sizes are nominal. The ballistic conductance counts the open channels at 300 K, and isn't a resistivity. It hasn't been checked against measurements."], "members": [{"member": "Cl", "note": "Cl atoms this close in their rows probably repel one another, so they bind more weakly than in a sparser cover, and their overlap may be much of the change in conductance.", "r²SCAN": -15.0, "PBEsol": -15.0, "RPBE": -14.0, "PBEsol+SOC": -14.0}, {"member": "F", "note": "It has moments in r²SCAN, unlike the bulk in these runs. r²SCAN tends to overestimate a metal's moments, so they may be too large or spurious. The methods differ by over half on the largest moment, which is part of their spread.", "r²SCAN": -20.0, "PBEsol": -15.0, "RPBE": -14.0, "PBEsol+SOC": -15.0}, {"member": "H", "r²SCAN": -13.0, "PBEsol": -11.0, "RPBE": -10.0, "PBEsol+SOC": -12.0}, {"member": "N", "r²SCAN": -25.0, "PBEsol": -30.0, "RPBE": -28.0, "PBEsol+SOC": -31.0}, {"member": "O", "r²SCAN": -18.0, "PBEsol": -24.0, "RPBE": -23.0, "PBEsol+SOC": -26.0}], "agreement": {"margin": 3.0, "all methods": {"on_each_member's_sign": {"agree": 5, "disagree": 0}, "on_each_pair's_order": {"agree": 5, "disagree": 0, "too_close_to_tell": 5}}, "PBEsol against r²SCAN": {"on_each_member's_sign": {"agree": 5, "disagree": 0}, "on_each_pair's_order": {"agree": 6, "disagree": 0, "too_close_to_tell": 4}, "mean_difference": -0.8, "mean_absolute_difference_as_percent_of_the_mean_size": 19.8, "mean_absolute_difference_in_changes_between_members_as_percent_of_their_mean_size": 100.0}, "RPBE against r²SCAN": {"on_each_member's_sign": {"agree": 5, "disagree": 0}, "on_each_pair's_order": {"agree": 6, "disagree": 0, "too_close_to_tell": 4}, "mean_difference": 0.4, "mean_absolute_difference_as_percent_of_the_mean_size": 19.8, "mean_absolute_difference_in_changes_between_members_as_percent_of_their_mean_size": 96.6}, "PBEsol+SOC against r²SCAN": {"on_each_member's_sign": {"agree": 5, "disagree": 0}, "on_each_pair's_order": {"agree": 5, "disagree": 0, "too_close_to_tell": 5}, "mean_difference": -1.4, "mean_absolute_difference_as_percent_of_the_mean_size": 23.1, "mean_absolute_difference_in_changes_between_members_as_percent_of_their_mean_size": 113.8}}}, {"quantity": "the change in the ballistic conductance along [1-100], in % of the bare film's", "methods_and_checks": ["Plane-wave DFT in VASP, for perfect, free-standing cuts through the crystal, relaxed in r²SCAN, and scaled to each other method's lattice. The cover has one atom in every 2 repeats of the bare film, or 5.5 per nm². It's perfectly ordered, so it changes the bands but scatters nothing. Its atoms lie 3.2 Å apart, in rows that are 5.6 Å apart and run at 60° to [11-20] and 30° to [1-100]. PBEsol+SOC has spin–orbit coupling. Sizes are nominal. The ballistic conductance counts the open channels at 300 K, and isn't a resistivity. It hasn't been checked against measurements."], "members": [{"member": "Cl", "note": "Cl atoms this close in their rows probably repel one another, so they bind more weakly than in a sparser cover, and their overlap may be much of the change in conductance.", "r²SCAN": 2.0, "PBEsol": -2.0, "RPBE": -1.0, "PBEsol+SOC": -1.0}, {"member": "F", "note": "It has moments in r²SCAN, unlike the bulk in these runs. r²SCAN tends to overestimate a metal's moments, so they may be too large or spurious. The methods differ by over half on the largest moment, which is part of their spread.", "r²SCAN": -12.0, "PBEsol": -7.0, "RPBE": -6.0, "PBEsol+SOC": -6.0}, {"member": "H", "r²SCAN": -7.0, "PBEsol": -8.0, "RPBE": -7.0, "PBEsol+SOC": -7.0}, {"member": "N", "r²SCAN": -20.0, "PBEsol": -26.0, "RPBE": -24.0, "PBEsol+SOC": -27.0}, {"member": "O", "r²SCAN": -13.0, "PBEsol": -18.0, "RPBE": -17.0, "PBEsol+SOC": -20.0}], "agreement": {"margin": 3.0, "all methods": {"on_each_member's_sign": {"agree": 4, "disagree": 0, "too_close_to_tell": 1}, "on_each_pair's_order": {"agree": 8, "disagree": 0, "too_close_to_tell": 2}}, "PBEsol against r²SCAN": {"on_each_member's_sign": {"agree": 4, "disagree": 0, "too_close_to_tell": 1}, "on_each_pair's_order": {"agree": 8, "disagree": 0, "too_close_to_tell": 2}, "mean_difference": -2.2, "mean_absolute_difference_as_percent_of_the_mean_size": 38.9, "mean_absolute_difference_in_changes_between_members_as_percent_of_their_mean_size": 52.0}, "RPBE against r²SCAN": {"on_each_member's_sign": {"agree": 4, "disagree": 0, "too_close_to_tell": 1}, "on_each_pair's_order": {"agree": 8, "disagree": 0, "too_close_to_tell": 2}, "mean_difference": -1.0, "mean_absolute_difference_as_percent_of_the_mean_size": 31.5, "mean_absolute_difference_in_changes_between_members_as_percent_of_their_mean_size": 48.0}, "PBEsol+SOC against r²SCAN": {"on_each_member's_sign": {"agree": 4, "disagree": 0, "too_close_to_tell": 1}, "on_each_pair's_order": {"agree": 8, "disagree": 0, "too_close_to_tell": 2}, "mean_difference": -2.2, "mean_absolute_difference_as_percent_of_the_mean_size": 42.6, "mean_absolute_difference_in_changes_between_members_as_percent_of_their_mean_size": 66.0}}}]}